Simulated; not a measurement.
{"series": "The (0001) films of Co (hcp), with H on the upper face", "what_changes": "the thickness", "about": "These values are gathered from the members' own records, and the series may have further members that aren't given here. A pair of members is compared in the methods that have both. The methods disagree on it if two put it in opposite orders, each by more than any stated margin, and it's otherwise too close to tell if one is within that margin. Signs are counted likewise. A percentage is null where the mean size is within the margin. Agreement between methods doesn't show that they're right.", "quantities": [{"quantity": "the ballistic conductance per area along [11-20], in 1/(fΩ m²)", "methods_and_checks": ["Plane-wave DFT in VASP, for perfect, free-standing cuts through the crystal, relaxed in PBEsol, and scaled to each other method's lattice. The cover has one atom in every 2 repeats of the bare film, or 9.6 per nm². It's perfectly ordered, so it changes the bands but scatters nothing. Its atoms lie 2.5 Å apart, in rows that are 4.3 Å apart and run at 60° to [11-20] and 30° to [1-100]. Sizes are nominal. The ballistic conductance counts the open channels at 300 K, and isn't a resistivity. It hasn't been checked against measurements."], "members": [{"member": "0.79 nm, of Co8H", "note": "Of the bare film. A start with moments didn't settle or gave no result, so a lower magnetic state may be missed.", "PBEsol": 1.04, "r²SCAN": 0.736, "RPBE": 0.954}, {"member": "1.19 nm, of Co12H", "note": "Of the bare film. A start with moments didn't settle or gave no result, so a lower magnetic state may be missed.", "PBEsol": 0.99, "r²SCAN": 0.833, "RPBE": 0.893}], "agreement": {"margin": 0.03, "all methods": {"on_each_member's_sign": {"agree": 2, "disagree": 0}, "on_each_pair's_order": {"agree": 0, "disagree": 1}}, "r²SCAN against PBEsol": {"on_each_member's_sign": {"agree": 2, "disagree": 0}, "on_each_pair's_order": {"agree": 0, "disagree": 1}, "mean_difference": -0.231, "mean_absolute_difference_as_percent_of_the_mean_size": 22.7, "mean_absolute_difference_in_changes_between_members_as_percent_of_their_mean_size": 294.0}, "RPBE against PBEsol": {"on_each_member's_sign": {"agree": 2, "disagree": 0}, "on_each_pair's_order": {"agree": 1, "disagree": 0}, "mean_difference": -0.0915, "mean_absolute_difference_as_percent_of_the_mean_size": 9.0, "mean_absolute_difference_in_changes_between_members_as_percent_of_their_mean_size": 22.0}}}, {"quantity": "the ballistic conductance per area along [1-100], in 1/(fΩ m²)", "methods_and_checks": ["Plane-wave DFT in VASP, for perfect, free-standing cuts through the crystal, relaxed in PBEsol, and scaled to each other method's lattice. The cover has one atom in every 2 repeats of the bare film, or 9.6 per nm². It's perfectly ordered, so it changes the bands but scatters nothing. Its atoms lie 2.5 Å apart, in rows that are 4.3 Å apart and run at 60° to [11-20] and 30° to [1-100]. Sizes are nominal. The ballistic conductance counts the open channels at 300 K, and isn't a resistivity. It hasn't been checked against measurements."], "members": [{"member": "0.79 nm, of Co8H", "note": "Of the bare film. A start with moments didn't settle or gave no result, so a lower magnetic state may be missed.", "PBEsol": 1.19, "r²SCAN": 0.889, "RPBE": 1.1}, {"member": "1.19 nm, of Co12H", "note": "Of the bare film. A start with moments didn't settle or gave no result, so a lower magnetic state may be missed.", "PBEsol": 1.11, "r²SCAN": 0.945, "RPBE": 1.02}], "agreement": {"margin": 0.03, "all methods": {"on_each_member's_sign": {"agree": 2, "disagree": 0}, "on_each_pair's_order": {"agree": 0, "disagree": 1}}, "r²SCAN against PBEsol": {"on_each_member's_sign": {"agree": 2, "disagree": 0}, "on_each_pair's_order": {"agree": 0, "disagree": 1}, "mean_difference": -0.233, "mean_absolute_difference_as_percent_of_the_mean_size": 20.3, "mean_absolute_difference_in_changes_between_members_as_percent_of_their_mean_size": 170.0}, "RPBE against PBEsol": {"on_each_member's_sign": {"agree": 2, "disagree": 0}, "on_each_pair's_order": {"agree": 1, "disagree": 0}, "mean_difference": -0.09, "mean_absolute_difference_as_percent_of_the_mean_size": 7.8, "mean_absolute_difference_in_changes_between_members_as_percent_of_their_mean_size": 0.0}}}, {"quantity": "the adsorption energy over half a molecule, in eV", "methods_and_checks": ["Plane-wave DFT in VASP, for perfect, free-standing cuts through the crystal, relaxed in PBEsol, and scaled to each other method's lattice. The cover has one atom in every 2 repeats of the bare film, or 9.6 per nm². It's perfectly ordered, so it changes the bands but scatters nothing. Its atoms lie 2.5 Å apart, in rows that are 4.3 Å apart and run at 60° to [11-20] and 30° to [1-100]. Sizes are nominal. The ballistic conductance counts the open channels at 300 K, and isn't a resistivity. It hasn't been checked against measurements."], "members": [{"member": "0.79 nm, of Co8H", "note": "Of the bare film. A start with moments didn't settle or gave no result, so a lower magnetic state may be missed.", "PBEsol": -0.71, "r²SCAN": -0.51, "RPBE": -0.33}, {"member": "1.19 nm, of Co12H", "note": "Of the bare film. A start with moments didn't settle or gave no result, so a lower magnetic state may be missed.", "PBEsol": -0.73, "r²SCAN": -0.49, "RPBE": -0.36}], "agreement": {"margin": 0.03, "all methods": {"on_each_member's_sign": {"agree": 2, "disagree": 0}, "on_each_pair's_order": {"agree": 0, "disagree": 0, "too_close_to_tell": 1}}, "r²SCAN against PBEsol": {"on_each_member's_sign": {"agree": 2, "disagree": 0}, "on_each_pair's_order": {"agree": 0, "disagree": 0, "too_close_to_tell": 1}, "mean_difference": 0.22, "mean_absolute_difference_as_percent_of_the_mean_size": 30.6, "mean_absolute_difference_in_changes_between_members_as_percent_of_their_mean_size": null}, "RPBE against PBEsol": {"on_each_member's_sign": {"agree": 2, "disagree": 0}, "on_each_pair's_order": {"agree": 0, "disagree": 0, "too_close_to_tell": 1}, "mean_difference": 0.375, "mean_absolute_difference_as_percent_of_the_mean_size": 52.1, "mean_absolute_difference_in_changes_between_members_as_percent_of_their_mean_size": null}}}]}